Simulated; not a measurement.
{"formula": "La6CoCl10", "space_group": "P-1", "property": "altermagnetism and spin splitting", "method": {"name": "r²SCAN+rVV10", "program": "dft", "known_error": "Its classing of a given order agreed with a second analysis for all 137 antiferromagnets in our tests, so it is as sure as the calculated order and structure."}, "notes": ["These values belong to the calculated collinear order, which may well not be the real one, and another order would have others.", "The remaining notes are on the crystal's structure and ground state.", "Without a U, the gap in r²SCAN+rVV10 of a compound with moments on an open d shell can be several times too narrow.", "r²SCAN+rVV10 can choose the wrong magnetic order, or give one to a crystal that really has none."], "caution": "The crystal's structure or ground state is in some doubt; see the notes after the results.", "structure": {"cell": {"a": 7.57, "b": 8.762, "c": 9.447, "alpha": 119.22, "beta": 107.31, "gamma": 98.57}, "sites": [["La", "2i", -0.0042, 0.8358, 0.6423], ["La", "2i", 0.1248, 0.7655, 0.0417], ["La", "2i", 0.4013, 0.2588, 0.181], ["Co", "1a", 0, 0, 0], ["Cl", "2i", 0.1312, 0.8822, 0.3884], ["Cl", "2i", 0.1589, 0.5758, 0.7021], ["Cl", "2i", 0.2599, 0.4572, 0.0347], ["Cl", "2i", 0.4341, 0.3197, 0.5176], ["Cl", "2i", 0.4429, 0.0441, 0.8328]], "relaxed_in": "r²SCAN+rVV10", "starting_structure": "a guess, made by putting other elements into another crystal's structure, and relaxing or resizing it with learned potentials"}, "values": {"is_altermagnet": false, "largest_spin_moment_within_a_sphere_μB": 0.49}, "ground_state": {"method": "r²SCAN+rVV10", "program": "dft", "energy_above_hull_meV_per_atom": 44, "magnetic_order": "antiferromagnetic", "kind_of_order_is_decided_in_this_method": false}, "notes_on_the_results": {"notes": ["In the calculated order, spins are parallel out to 7.57 Å, and opposed in all of the Co–Co pairs at 8.76 Å and in all at 8.95 Å. The real crystal's pattern can be another.", "It isn't an altermagnet, since a translation takes one spin's atoms to the other's, which makes the two spins' bands the same at every k-point. None of the orders that were searched is one.", "The remaining notes are on the crystal's structure and ground state.", "The crystal's relaxation moved far from the starting structure.", "The magnetic order is undecided, since the lowest states are too close to rank with confidence. The spins lie 7.6 Å or more apart and hardly couple, so they would be paramagnetic at all but the lowest temperatures.", "The gap depends on the order: in r²SCAN+rVV10 and on the same k-points, another state, with a net moment of 1.0 μB per formula unit, has a gap that is 0.08 eV narrower."]}}